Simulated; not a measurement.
{"subject": "Diffusion of the O interstitial, at charge -2, along the (110) twin boundary of HfO2 (monoclinic)", "series": ["Interstitials diffusing along the (110) twin boundary of HfO2 (monoclinic), in which the moving element or its charge changes", "Diffusion of the O interstitial, at charge -2, along grain boundaries of HfO2 (monoclinic), in which the boundary changes"], "method": "Plane-wave PAW r²SCAN, at a cutoff of 540 eV, with no spin–orbit coupling, zero-point energy, tunnelling or entropy. The periodic cell has 324 sites and one defect, 9.5 Å from its images. Its size is fixed, as are the atoms at its second boundary, 16.4 Å away. The perfect crystal's cell has 240 sites, and meshes that are about as dense. A learned potential proposed the defect's forms and the hops between them, some of several atoms at once, within about 4.5 Å of the boundary. An optimiser of ours then relaxed on r²SCAN's forces the forms that might be lowest, and the forms and saddles of the lowest routes, aiming at 0.03 eV/Å, on 2 k-points and with a Gaussian smearing of 0.01 eV. Those runs had no spin. Hops in which atoms pass from site to site in a ring round the cell were left out. Each relaxed hop was traced from end to end, in steps that move no atom by more than about 0.7 Å, so a short one may have no points but its ends and its top. No frequencies were calculated. Each energy is a single point on 2 k-points, with a search for lower electronic states, extrapolated from a smearing of 0.01 eV. In the hybrids that search is the program's lighter one. The other methods are such single points on r²SCAN's deciding structures, on 2 k-points, scaled to their own volume of HfO2: HSE06 (510 eV, lengths × 1), DD-PBE0 (510 eV, lengths × 1.001) and PBEsol (510 eV, lengths × 0.9974). Lengths, charges and moments are r²SCAN's. DD-PBE0 is a dielectric-dependent hybrid, whose share of exact exchange, 0.22, is one over r²SCAN's electronic permittivity of the host. The cell's charge is fixed, on a uniform background, with no correction for its images. Levels are means over the k-points, counted from the perfect crystal's valence edge. One with little share near the defect is the host's. The cell's charge bends the bands, and so shifts them by tenths of an eV or more. A route is a chain of hops that carries the defect on without end, at least partly along the named direction, and its migration barrier is its highest point over that defect's lowest form. Of the host's atoms only O was sent from site to site, so forms and routes with antisites weren't sought, though any that turned up count. They could raise or lower the barrier. The clean boundary has the crystal's composition, and a strongly bound defect may mean that a real one doesn't. Each migration barrier counts from the lowest state in its own cell, so where the boundary binds the mover it can have a higher one than the crystal and still carry more.", "known_errors": "In random cases with a gap, a second search, twice as hard and on another potential, changed the easiest direction's value by 0.14 eV on average (10% of the mean value), and by over 0.1 eV in 2 of 12, and the other direction's by 0.05 eV on average (3% of the mean value), and by over 0.1 eV in 1 of 10. In tests, mostly of metals' grain boundaries, a new search in a cell of about twice the area changed the easiest direction's value by 0.15 eV on average (8% of the mean value), and by over 0.1 eV in 7 of 12, and the other direction's by 0.13 eV on average (6% of the mean value), and by over 0.1 eV in 3 of 11. One ordered boundary or interface at 0 K isn't a real one, which is more disordered and has many routes.", "lab_check": "This sort missed its lab check, of migration barriers in oxides. The mean error of r²SCAN was 2.69 eV for 6 measured activation energies, none in HfO₂ (75% of their size, with all of ours too low). Differences between movers in one oxide were off by 2.33 eV, or 166% of their measured size. A measured one can include the cost of forming the defect, which a migration barrier doesn't.", "clean_boundary": {"method": "r²SCAN", "crystal": "monoclinic", "disorientation_deg": 91.54, "energy_J_m2": 0.547, "excess_volume_A": 0.09, "roomiest_hole_radius_A": 2.13, "roomiest_hole_radius_in_the_bulk_A": 2.03, "repeat_in_coincidence_cells": 1, "found_by": "A search of 1,166 trials on interatomic potentials, ranked by the learned PET-MAD, varied the grains' slide, the boundary's number of atoms and its repeat, at the crystal's composition. r²SCAN relaxed the lowest candidates, and this is the lowest of those that ended soundly, or the simplest that ties with it. A candidate whose thin grains transformed to their middles fell lower, so this form is metastable in this cell."}, "gap_of_the_perfect_crystal_eV": {"r²SCAN": 4.59, "HSE06": 5.68, "DD-PBE0": 6.15, "PBEsol": 4.0}, "in_the_perfect_crystal": [{"defect": "the O interstitial", "searched": {"PET-MAD": {"starts": 114, "forms": 6, "paths": 131}, "r²SCAN": {"forms": 1, "paths": 1, "further_tops_looked_at": 2}}, "forms": [{"form": "A", "O_atom_farthest_off_a_site": {"neighbours_A": {"Hf": [2.06, 2.11, 2.18], "O": [2.35, 2.4, 2.53, 2.58, 2.6]}, "next_atom_beyond_those_A": 2.7, "Voronoi_volume_A3": 11.4, "from_the_nearest_O_site_A": 1.44, "Bader_charge_e": -1.31}, "host_atoms_well_off_their_sites": 2, "levels": {"r²SCAN": {"highest_filled": {"eV": 0.46, "share_near_the_defect": 0.81}, "lowest_empty": {"eV": 4.62, "share_near_the_defect": 0.01}}, "HSE06": {"highest_filled": {"eV": 0.46, "share_near_the_defect": 0.82}, "lowest_empty": {"eV": 5.72, "share_near_the_defect": 0.01}}}, "over_the_lowest_form_eV": {"r²SCAN": 0.0}}], "main_hops": [{"hop": 1, "between_forms": ["A", "A"], "atoms_that_move_A": [["O", 1.08], ["O", 1.01]], "O_at_the_top": {"neighbours_A": {"Hf": [2.1, 2.13, 2.15], "O": [2.34, 2.42, 2.61]}, "next_atom_beyond_those_A": 2.65, "Voronoi_volume_A3": 11.8, "Bader_charge_e": -1.33}, "levels": {"r²SCAN": {"highest_filled": {"eV": 0.52, "share_near_the_defect": 0.86}, "lowest_empty": {"eV": 4.62, "share_near_the_defect": 0.03}}, "HSE06": {"highest_filled": {"eV": 0.53, "share_near_the_defect": 0.87}, "lowest_empty": {"eV": 5.72, "share_near_the_defect": 0.03}}}, "top_over_its_two_ends_eV": {"r²SCAN": [0.23, 0.23]}, "top_over_the_lowest_form_eV": {"r²SCAN": 0.23}}], "lowest_route_in_any_direction": {"hops_in_a_repeat": 2, "repeat_A": 5.29, "highest_hop": 1, "migration_barrier_eV": {"r²SCAN": 0.23, "HSE06": 0.24, "DD-PBE0": 0.24, "PBEsol": 0.22}}}], "at_the_boundary": [{"defect": "the O interstitial", "searched": {"PET-MAD": {"starts": 218, "forms": 40, "paths": 174}, "r²SCAN": {"forms": 10, "paths": 6, "further_tops_looked_at": 15}}, "forms": [{"form": "A", "O_atom_farthest_off_a_site": {"height_A": 0.69, "neighbours_A": {"Hf": [2.08, 2.1, 2.24], "O": [2.32]}, "next_atom_beyond_those_A": 2.55, "Voronoi_volume_A3": 11.6, "from_the_nearest_O_site_A": 1.4, "Bader_charge_e": -1.33}, "host_atoms_well_off_their_sites": 2, "levels": {"r²SCAN": {"highest_filled": {"eV": 0.82, "share_near_the_defect": 0.85}, "lowest_empty": {"eV": 4.76, "share_near_the_defect": 0.0}}, "HSE06": {"highest_filled": {"eV": 0.86, "share_near_the_defect": 0.85}, "lowest_empty": {"eV": 5.88, "share_near_the_defect": 0.0}}}, "over_the_lowest_form_eV": {"r²SCAN": 0.0}}, {"form": "B", "O_atom_farthest_off_a_site": {"height_A": 0.38, "neighbours_A": {"Hf": [2.0, 2.12, 2.35], "O": [2.39, 2.44, 2.48, 2.5]}, "next_atom_beyond_those_A": 2.83, "Voronoi_volume_A3": 11.7, "from_the_nearest_O_site_A": 1.79, "Bader_charge_e": -1.31}, "host_atoms_well_off_their_sites": 1, "levels": {"r²SCAN": {"highest_filled": {"eV": 0.87, "share_near_the_defect": 0.86}, "lowest_empty": {"eV": 4.8, "share_near_the_defect": 0.0}}}, "over_the_lowest_form_eV": {"r²SCAN": 0.08}}, {"form": "C", "O_atom_farthest_off_a_site": {"height_A": 2.65, "neighbours_A": {"Hf": [2.1, 2.14, 2.21], "O": [2.37, 2.4, 2.54]}, "next_atom_beyond_those_A": 2.73, "Voronoi_volume_A3": 12.7, "from_the_nearest_O_site_A": 1.53, "Bader_charge_e": -1.33}, "host_atoms_well_off_their_sites": 2, "levels": {"r²SCAN": {"highest_filled": {"eV": 0.68, "share_near_the_defect": 0.83}, "lowest_empty": {"eV": 4.74, "share_near_the_defect": 0.0}}}, "over_the_lowest_form_eV": {"r²SCAN": 0.15}}, {"form": "D", "O_atom_farthest_off_a_site": {"height_A": 1.64, "neighbours_A": {"Hf": [2.03, 2.11, 2.16], "O": [2.34, 2.42, 2.48, 2.5, 2.53]}, "next_atom_beyond_those_A": 2.87, "Voronoi_volume_A3": 11.2, "from_the_nearest_O_site_A": 1.71, "Bader_charge_e": -1.33}, "host_atoms_well_off_their_sites": 1, "levels": {"r²SCAN": {"highest_filled": {"eV": 0.71, "share_near_the_defect": 0.8}, "lowest_empty": {"eV": 4.75, "share_near_the_defect": 0.0}}}, "over_the_lowest_form_eV": {"r²SCAN": 0.26}}, {"form": "E", "O_atom_farthest_off_a_site": {"height_A": 1.83, "neighbours_A": {"Hf": [2.1, 2.1, 2.17], "O": [2.32, 2.35, 2.4, 2.43, 2.49, 2.56, 2.58]}, "next_atom_beyond_those_A": 2.63, "Voronoi_volume_A3": 9.6, "from_the_nearest_O_site_A": 1.35, "Bader_charge_e": -1.31}, "host_atoms_well_off_their_sites": 2, "levels": {"r²SCAN": {"highest_filled": {"eV": 0.57, "share_near_the_defect": 0.78}, "lowest_empty": {"eV": 4.79, "share_near_the_defect": 0.0}}}, "over_the_lowest_form_eV": {"r²SCAN": 0.28}}, {"form": "F", "O_atom_farthest_off_a_site": {"height_A": 0.9, "neighbours_A": {"Hf": [2.06, 2.09, 2.17]}, "next_atom_beyond_those_A": 2.4, "Voronoi_volume_A3": 12.4, "from_the_nearest_O_site_A": 1.46, "Bader_charge_e": -1.34}, "host_atoms_well_off_their_sites": 2, "levels": {"r²SCAN": {"highest_filled": {"eV": 0.87, "share_near_the_defect": 0.85}, "lowest_empty": {"eV": 4.8, "share_near_the_defect": 0.0}}}, "over_the_lowest_form_eV": {"r²SCAN": 0.35}}, {"form": "G", "O_atom_farthest_off_a_site": {"height_A": 0.58, "neighbours_A": {"Hf": [2.09, 2.22, 2.29], "O": [2.33, 2.5, 2.51, 2.51, 2.59]}, "next_atom_beyond_those_A": 2.89, "Voronoi_volume_A3": 12.1, "from_the_nearest_O_site_A": 1.84, "Bader_charge_e": -1.33}, "host_atoms_well_off_their_sites": 1, "levels": {"r²SCAN": {"highest_filled": {"eV": 0.67, "share_near_the_defect": 0.83}, "lowest_empty": {"eV": 4.73, "share_near_the_defect": 0.0}}}, "over_the_lowest_form_eV": {"r²SCAN": 0.48}}, {"form": "H", "O_atom_farthest_off_a_site": {"height_A": 3.37, "neighbours_A": {"Hf": [2.04, 2.19, 2.2], "O": [2.39, 2.41, 2.45, 2.49, 2.59]}, "next_atom_beyond_those_A": 2.69, "Voronoi_volume_A3": 11.6, "from_the_nearest_O_site_A": 1.76, "Bader_charge_e": -1.31}, "host_atoms_well_off_their_sites": 2, "levels": {"r²SCAN": {"highest_filled": {"eV": 0.73, "share_near_the_defect": 0.85}, "lowest_empty": {"eV": 4.7, "share_near_the_defect": 0.0}}}, "over_the_lowest_form_eV": {"r²SCAN": 0.67}}], "main_hops": [{"hop": 1, "between_forms": ["C", "D"], "atoms_that_move_A": [["O", 0.92], ["O", 0.91]], "O_at_the_top": {"height_A": 2.21, "neighbours_A": {"Hf": [2.08, 2.18, 2.34], "O": [2.44, 2.47]}, "next_atom_beyond_those_A": 2.71, "Voronoi_volume_A3": 12.9, "Bader_charge_e": -1.35}, "levels": {"r²SCAN": {"highest_filled": {"eV": 0.52, "share_near_the_defect": 0.86}, "lowest_empty": {"eV": 4.75, "share_near_the_defect": 0.0}}}, "top_over_its_two_ends_eV": {"r²SCAN": [0.22, 0.11]}, "top_over_the_lowest_form_eV": {"r²SCAN": 0.37}}, {"hop": 2, "between_forms": ["C", "D"], "atoms_that_move_A": [["O", 1.17], ["O", 1.15]], "O_at_the_top": {"height_A": 2.66, "neighbours_A": {"Hf": [2.03, 2.08]}, "next_atom_beyond_those_A": 2.4, "Voronoi_volume_A3": 13.2, "Bader_charge_e": -1.33}, "levels": {"r²SCAN": {"highest_filled": {"eV": 0.73, "share_near_the_defect": 0.92}, "lowest_empty": {"eV": 4.75, "share_near_the_defect": 0.0}}, "HSE06": {"highest_filled": {"eV": 0.79, "share_near_the_defect": 0.92}, "lowest_empty": {"eV": 5.86, "share_near_the_defect": 0.0}}}, "top_over_its_two_ends_eV": {"r²SCAN": [0.33, 0.22]}, "top_over_the_lowest_form_eV": {"r²SCAN": 0.48}}, {"hop": 3, "between_forms": ["A", "A"], "atoms_that_move_A": [["O", 2.31], ["O", 1.9]], "O_at_the_top": {"height_A": 0.86, "neighbours_A": {"Hf": [2.01, 2.02]}, "next_atom_beyond_those_A": 2.39, "Voronoi_volume_A3": 13.0, "Bader_charge_e": -1.32}, "levels": {"r²SCAN": {"highest_filled": {"eV": 1.24, "share_near_the_defect": 0.95}, "lowest_empty": {"eV": 4.75, "share_near_the_defect": 0.01}}, "HSE06": {"highest_filled": {"eV": 1.3, "share_near_the_defect": 0.95}, "lowest_empty": {"eV": 5.87, "share_near_the_defect": 0.01}}}, "top_over_its_two_ends_eV": {"r²SCAN": [0.92, 0.92]}, "top_over_the_lowest_form_eV": {"r²SCAN": 0.92}}], "lowest_route_along_[001]": {"hops_in_a_repeat": 2, "repeat_A": {"[001]": 5.3, "normal to [001]": 0.0}, "highest_hop": 2, "migration_barrier_eV": {"r²SCAN": 0.48, "HSE06": 0.5, "DD-PBE0": 0.5, "PBEsol": 0.43}}, "lowest_route_along_the_normal_to_[001]": {"hops_in_a_repeat": 2, "repeat_A": {"[001]": 0.84, "normal to [001]": 7.23}, "highest_hop": 3, "migration_barrier_eV": {"r²SCAN": 0.92, "HSE06": 0.92, "DD-PBE0": 0.9, "PBEsol": 0.9}}}], "result": {"in the perfect crystal": {"migration_barrier_eV": {"r²SCAN": 0.23, "HSE06": 0.24, "DD-PBE0": 0.24, "PBEsol": 0.22}}, "along [001]": {"migration_barrier_eV": {"r²SCAN": 0.48, "HSE06": 0.5, "DD-PBE0": 0.5, "PBEsol": 0.43}}, "along the normal to [001]": {"migration_barrier_eV": {"r²SCAN": 0.92, "HSE06": 0.92, "DD-PBE0": 0.9, "PBEsol": 0.9}}, "easiest_direction_less_the_perfect_crystal_eV": {"r²SCAN": 0.26, "HSE06": 0.26, "DD-PBE0": 0.26, "PBEsol": 0.21}, "agreement": "The methods agree on the sign. In r²SCAN, HSE06, DD-PBE0 and PBEsol the migration barrier is higher along the boundary. They span 0.05 eV, or 19% of the largest. A charged cell gives no segregation energy, so this doesn't say whether the boundary carries more or less than the crystal. A barrier can be higher only because the defect is bound.", "log10_rates": {"about": "The common logarithm of (kT/h) exp(−E/kT), per second, with that migration barrier as E. The prefactor is assumed, and entropies and correlation are left out, so it may be off by a few powers of ten. It's for a defect that is already there.", "at_400_C": {"easiest direction": {"r²SCAN": 9.6, "HSE06": 9.4, "DD-PBE0": 9.4, "PBEsol": 9.9, "spread": 0.5}, "perfect crystal": {"r²SCAN": 11.4, "HSE06": 11.4, "DD-PBE0": 11.4, "PBEsol": 11.5, "spread": 0.1}}, "at_1000_C": {"easiest direction": {"r²SCAN": 11.5, "HSE06": 11.4, "DD-PBE0": 11.4, "PBEsol": 11.7, "spread": 0.3}, "perfect crystal": {"r²SCAN": 12.5, "HSE06": 12.5, "DD-PBE0": 12.5, "PBEsol": 12.6, "spread": 0.1}}}}, "structures": {"of": "the O interstitial, at the boundary, relaxed in r²SCAN", "cell_A": [[9.7484, 7.2311, 0.0], [-6.1364, 7.2311, 0.0], [0.0, 0.0, 32.7046]], "boundary_at_z_A": 16.35, "symbols": "Hf Hf Hf Hf Hf Hf Hf Hf Hf Hf Hf Hf O O O O O O O O O O O O O O O O O O O O O O O O O O O O O O Hf Hf Hf Hf Hf Hf Hf Hf Hf Hf Hf Hf Hf Hf Hf Hf Hf Hf Hf Hf Hf Hf Hf Hf Hf Hf Hf Hf Hf Hf Hf Hf Hf Hf Hf Hf Hf Hf Hf Hf Hf Hf Hf Hf Hf Hf Hf Hf Hf Hf Hf Hf Hf Hf Hf Hf Hf Hf Hf Hf Hf Hf Hf Hf Hf Hf Hf Hf Hf Hf Hf Hf Hf Hf Hf Hf Hf Hf Hf Hf Hf Hf Hf Hf Hf Hf Hf Hf Hf Hf Hf Hf Hf Hf Hf Hf O O O O O O O O O O O O O O O O O O O O O O O O O O O O O O O O O O O O O O O O O O O O O O O O O O O O O O O O O O O O O O O O O O O O O O O O O O O O O O O O O O O O O O O O O O O O O O O O O O O O O O O O O O O O O O O O O O O O O O O O O O O O O O O O O O O O O O O O O O O O O O O O O O O O O O O O O O O O O O O O O O O O O O O O O O O O O O O O O O O O O O O O O O O", "lowest_form_A": [[1.39, 6.67, 0.08], [4.88, 0.76, 1.82], [4.46, 4.38, 30.88], [1.81, 3.05, 32.62], [0.55, 13.9, 0.08], [4.03, 8.0, 1.82], [3.61, 11.61, 30.88], [0.97, 10.28, 32.62], [5.84, 13.9, 0.08], [9.33, 8.0, 1.82], [8.91, 11.61, 30.88], [6.26, 10.28, 32.62], [3.87, 0.85, 0.01], [1.18, 1.12, 0.36], [-0.11, 6.23, 1.72], [2.53, 6.29, 1.74], [2.33, 3.21, 1.88], [1.91, 6.83, 30.82], [2.95, 2.68, 30.96], [0.32, 2.62, 30.99], [0.76, 4.74, 32.35], [3.45, 4.46, 32.7], [3.03, 8.08, 0.01], [0.34, 8.35, 0.36], [-0.95, 13.46, 1.72], [1.69, 13.52, 1.74], [1.49, 10.44, 1.88], [1.07, 14.06, 30.82], [2.11, 9.91, 30.96], [-0.53, 9.85, 30.99], [-0.08, 11.97, 32.35], [2.61, 11.69, 32.7], [8.32, 8.08, 0.01], [5.64, 8.35, 0.36], [4.35, 13.46, 1.72], [6.98, 13.52, 1.74], [6.78, 10.44, 1.88], [6.36, 14.06, 30.82], [7.4, 9.91, 30.96], [4.77, 9.85, 30.99], [5.22, 11.97, 32.35], [7.9, 11.69, 32.7], [3.92, 4.57, 2.05], [1.32, 6.5, 3.45], [1.28, 3.03, 3.62], [3.97, 4.33, 5.52], [3.92, 0.9, 5.68], [1.32, 2.8, 7.05], [0.42, 6.59, 7.23], [3.96, 0.64, 9.11], [3.05, 4.43, 9.33], [0.46, 6.34, 10.68], [0.41, 2.9, 10.89], [3.1, 4.14, 12.74], [3.1, 0.71, 12.91], [0.41, 2.8, 14.44], [-0.52, 6.19, 14.57], [2.96, 0.66, 16.22], [2.74, 4.1, 16.47], [0.07, 2.83, 18.18], [0.17, 6.29, 18.42], [2.75, 4.36, 19.81], [3.65, 0.59, 19.98], [0.08, 6.52, 21.87], [0.98, 2.73, 22.04], [3.57, 0.83, 23.4], [3.62, 4.26, 23.59], [0.9, 2.98, 25.48], [0.96, 6.42, 25.67], [3.55, 4.51, 27.03], [4.44, 0.73, 27.2], [0.88, 6.65, 29.09], [1.75, 2.89, 29.25], [4.35, 0.95, 30.66], [3.08, 11.8, 2.05], [0.47, 13.73, 3.45], [0.44, 10.27, 3.62], [3.14, 11.56, 5.52], [3.08, 8.12, 5.68], [0.49, 10.03, 7.03], [-0.41, 13.82, 7.23], [3.12, 7.86, 9.11], [2.23, 11.67, 9.32], [-0.38, 13.54, 10.66], [-0.43, 10.12, 10.84], [2.3, 11.41, 12.74], [2.24, 7.94, 12.89], [-0.32, 9.8, 14.32], [-1.34, 13.66, 14.53], [2.16, 7.82, 16.24], [1.88, 11.36, 16.43], [-0.76, 10.07, 18.2], [-0.67, 13.5, 18.44], [1.93, 11.58, 19.81], [2.82, 7.83, 19.98], [-0.75, 13.74, 21.88], [0.14, 9.96, 22.05], [2.73, 8.06, 23.39], [2.78, 11.49, 23.59], [0.06, 10.21, 25.48], [0.12, 13.65, 25.68], [2.71, 11.74, 27.03], [3.6, 7.96, 27.2], [0.04, 13.88, 29.09], [0.91, 10.12, 29.25], [3.51, 8.18, 30.66], [8.37, 11.8, 2.05], [5.77, 13.73, 3.45], [5.73, 10.26, 3.61], [8.44, 11.57, 5.5], [8.38, 8.13, 5.68], [5.78, 10.01, 7.02], [4.88, 13.82, 7.22], [8.43, 7.87, 9.12], [7.52, 11.66, 9.26], [4.93, 13.56, 10.66], [4.86, 10.11, 10.82], [7.61, 11.39, 12.61], [7.53, 7.93, 12.88], [5.02, 9.87, 14.33], [3.98, 13.74, 14.52], [7.45, 7.77, 16.24], [7.33, 11.34, 16.41], [4.55, 10.1, 18.16], [4.65, 13.5, 18.41], [7.22, 11.58, 19.81], [8.12, 7.81, 19.99], [4.54, 13.74, 21.87], [5.44, 9.96, 22.04], [8.02, 8.06, 23.4], [8.07, 11.5, 23.59], [5.36, 10.21, 25.48], [5.41, 13.65, 25.67], [8.0, 11.74, 27.03], [8.9, 7.96, 27.2], [5.34, 13.88, 29.09], [6.21, 10.12, 29.25], [8.8, 8.18, 30.66], [-0.29, 2.84, 2.06], [1.18, 1.02, 3.22], [3.85, 0.57, 3.64], [0.07, 4.76, 3.78], [2.73, 4.75, 3.84], [2.54, 2.62, 5.26], [-0.11, 2.57, 5.28], [1.39, 6.86, 5.44], [4.03, 6.34, 5.93], [0.41, 4.59, 6.73], [3.06, 4.01, 7.3], [0.05, 1.12, 7.4], [2.7, 1.08, 7.45], [1.7, 6.15, 8.85], [4.34, 6.08, 8.9], [1.33, 3.2, 9.04], [3.98, 2.64, 9.59], [0.41, 0.89, 10.34], [3.07, 0.29, 10.89], [4.49, 4.64, 11.05], [1.84, 4.63, 11.08], [1.72, 2.47, 12.46], [4.36, 2.44, 12.54], [0.46, 6.81, 12.62], [3.16, 6.15, 13.16], [4.74, 4.34, 14.31], [2.17, 3.87, 14.55], [1.83, 0.92, 14.53], [4.5, 0.95, 14.6], [3.15, 6.08, 15.96], [0.43, 6.62, 16.43], [1.3, 2.44, 16.54], [3.89, 2.46, 16.71], [4.18, 4.62, 18.08], [1.54, 4.55, 18.06], [2.72, 0.29, 18.23], [5.34, 0.82, 18.66], [3.7, 2.6, 19.57], [1.04, 3.11, 20.05], [4.02, 6.06, 20.2], [1.36, 6.09, 20.24], [2.36, 1.01, 21.64], [5.01, 1.07, 21.7], [2.7, 3.96, 21.82], [0.06, 4.52, 22.36], [3.65, 6.27, 23.13], [1.0, 6.84, 23.68], [4.83, 2.5, 23.82], [2.19, 2.54, 23.85], [2.34, 4.7, 25.25], [-0.3, 4.74, 25.31], [3.52, 0.42, 25.42], [0.87, 0.97, 25.97], [4.5, 2.74, 26.79], [1.86, 3.25, 27.26], [-0.5, 6.19, 27.42], [2.15, 6.23, 27.45], [3.18, 1.14, 28.87], [0.52, 1.15, 28.91], [3.45, 4.19, 29.06], [0.77, 4.64, 29.47], [-0.7, 6.46, 30.63], [-1.13, 10.07, 2.06], [0.34, 8.26, 3.22], [3.01, 7.8, 3.65], [-0.78, 12.0, 3.79], [1.88, 11.98, 3.84], [1.7, 9.85, 5.25], [-0.96, 9.8, 5.27], [0.55, 14.09, 5.44], [3.18, 13.57, 5.92], [-0.43, 11.82, 6.72], [2.22, 11.24, 7.3], [-0.8, 8.37, 7.39], [1.85, 8.31, 7.46], [0.85, 13.36, 8.85], [3.5, 13.32, 8.89], [0.49, 10.46, 9.02], [3.13, 9.86, 9.58], [-0.44, 8.14, 10.31], [2.21, 7.55, 10.88], [3.66, 11.89, 11.03], [1.02, 11.83, 11.08], [0.84, 9.72, 12.5], [3.5, 9.69, 12.53], [-0.34, 13.86, 12.66], [2.38, 13.41, 13.14], [3.98, 11.63, 14.28], [1.32, 11.16, 14.49], [1.06, 8.14, 14.57], [3.69, 8.22, 14.61], [2.34, 13.31, 15.94], [-0.38, 13.68, 16.39], [0.31, 9.88, 16.42], [2.98, 9.7, 16.71], [3.35, 11.86, 18.06], [0.71, 11.76, 18.08], [1.87, 7.54, 18.24], [4.5, 8.05, 18.59], [2.88, 9.82, 19.56], [0.2, 10.34, 20.06], [3.18, 13.26, 20.22], [0.51, 13.3, 20.26], [1.52, 8.24, 21.63], [4.18, 8.28, 21.69], [1.87, 11.18, 21.82], [-0.79, 11.74, 22.37], [2.81, 13.49, 23.14], [0.16, 14.06, 23.69], [3.99, 9.72, 23.82], [1.35, 9.77, 23.86], [1.5, 11.93, 25.25], [-1.15, 11.98, 25.31], [2.69, 7.65, 25.42], [0.03, 8.2, 25.97], [3.66, 9.97, 26.78], [1.02, 10.48, 27.26], [-1.34, 13.42, 27.42], [1.32, 13.46, 27.46], [2.34, 8.37, 28.87], [-0.33, 8.38, 28.92], [2.61, 11.42, 29.06], [-0.07, 11.87, 29.48], [-1.54, 13.69, 30.63], [4.16, 10.07, 2.06], [5.63, 8.26, 3.22], [8.31, 7.8, 3.65], [4.52, 11.99, 3.79], [7.18, 11.98, 3.83], [7.0, 9.84, 5.24], [4.34, 9.79, 5.28], [5.85, 14.1, 5.44], [8.49, 13.58, 5.91], [4.86, 11.81, 6.72], [7.5, 11.24, 7.26], [4.5, 8.35, 7.4], [7.15, 8.3, 7.45], [6.15, 13.38, 8.84], [8.78, 13.36, 8.84], [5.78, 10.43, 9.0], [8.42, 9.85, 9.56], [4.84, 8.11, 10.35], [7.48, 7.52, 10.88], [8.92, 11.9, 10.88], [6.3, 11.82, 11.02], [6.1, 9.68, 12.47], [8.75, 9.57, 12.42], [4.98, 13.88, 12.65], [7.6, 13.34, 13.19], [9.54, 11.68, 13.36], [6.81, 11.01, 14.45], [6.31, 8.08, 14.56], [8.93, 8.27, 14.64], [7.54, 13.35, 15.96], [4.88, 13.77, 16.39], [5.6, 9.9, 16.37], [8.21, 9.53, 16.93], [8.64, 11.85, 18.2], [6.03, 11.77, 18.06], [7.17, 7.45, 18.24], [9.81, 8.03, 18.68], [8.17, 9.8, 19.64], [5.49, 10.33, 20.04], [8.46, 13.31, 20.24], [5.82, 13.32, 20.24], [6.82, 8.23, 21.65], [9.47, 8.27, 21.7], [7.14, 11.2, 21.83], [4.51, 11.74, 22.37], [8.11, 13.5, 23.15], [5.46, 14.06, 23.68], [9.28, 9.73, 23.81], [6.64, 9.77, 23.86], [6.79, 11.93, 25.25], [4.15, 11.97, 25.3], [7.98, 7.64, 25.42], [5.33, 8.2, 25.97], [8.96, 9.97, 26.78], [6.31, 10.48, 27.26], [3.96, 13.42, 27.42], [6.61, 13.46, 27.45], [7.63, 8.37, 28.87], [4.97, 8.38, 28.92], [7.9, 11.42, 29.06], [5.22, 11.87, 29.48], [3.75, 13.69, 30.63], [-0.46, 4.24, 15.66]], "top_of_the_easiest_route_A": [[1.39, 6.67, 0.08], [4.88, 0.76, 1.82], [4.46, 4.38, 30.88], [1.81, 3.05, 32.62], [0.55, 13.9, 0.08], [4.03, 8.0, 1.82], [3.61, 11.61, 30.88], [0.97, 10.28, 32.62], [5.84, 13.9, 0.08], [9.33, 8.0, 1.82], [8.91, 11.61, 30.88], [6.26, 10.28, 32.62], [3.87, 0.85, 0.01], [1.18, 1.12, 0.36], [-0.11, 6.23, 1.72], [2.53, 6.29, 1.74], [2.33, 3.21, 1.88], [1.91, 6.83, 30.82], [2.95, 2.68, 30.96], [0.32, 2.62, 30.99], [0.76, 4.74, 32.35], [3.45, 4.46, 32.7], [3.03, 8.08, 0.01], [0.34, 8.35, 0.36], [-0.95, 13.46, 1.72], [1.69, 13.52, 1.74], [1.49, 10.44, 1.88], [1.07, 14.06, 30.82], [2.11, 9.91, 30.96], [-0.53, 9.85, 30.99], [-0.08, 11.97, 32.35], [2.61, 11.69, 32.7], [8.32, 8.08, 0.01], [5.64, 8.35, 0.36], [4.35, 13.46, 1.72], [6.98, 13.52, 1.74], [6.78, 10.44, 1.88], [6.36, 14.06, 30.82], [7.4, 9.91, 30.96], [4.77, 9.85, 30.99], [5.22, 11.97, 32.35], [7.9, 11.69, 32.7], [3.92, 4.57, 2.05], [1.32, 6.5, 3.46], [1.28, 3.04, 3.62], [3.98, 4.34, 5.52], [3.93, 0.91, 5.68], [1.34, 2.81, 7.05], [0.43, 6.61, 7.23], [3.97, 0.66, 9.13], [3.06, 4.46, 9.33], [0.46, 6.36, 10.65], [0.41, 2.92, 10.86], [3.04, 4.19, 12.77], [3.11, 0.73, 12.93], [0.5, 2.73, 14.32], [-0.33, 6.41, 14.44], [3.08, 0.49, 16.23], [2.68, 4.08, 16.47], [-0.01, 2.82, 18.21], [0.16, 6.24, 18.4], [2.75, 4.32, 19.82], [3.64, 0.56, 19.97], [0.07, 6.49, 21.86], [0.96, 2.7, 22.04], [3.56, 0.8, 23.38], [3.61, 4.24, 23.59], [0.9, 2.96, 25.47], [0.95, 6.4, 25.66], [3.54, 4.5, 27.02], [4.43, 0.71, 27.19], [0.88, 6.64, 29.08], [1.75, 2.88, 29.25], [4.35, 0.95, 30.66], [3.08, 11.8, 2.05], [0.48, 13.74, 3.46], [0.44, 10.27, 3.62], [3.15, 11.57, 5.52], [3.09, 8.14, 5.68], [0.49, 10.04, 7.04], [-0.4, 13.83, 7.23], [3.15, 7.89, 9.11], [2.23, 11.68, 9.33], [-0.37, 13.58, 10.67], [-0.44, 10.15, 10.83], [2.24, 11.44, 12.76], [2.25, 8.0, 12.86], [-0.38, 9.89, 14.26], [-1.3, 13.69, 14.5], [2.22, 7.74, 16.24], [1.86, 11.36, 16.34], [-0.79, 10.05, 18.16], [-0.68, 13.47, 18.4], [1.91, 11.55, 19.77], [2.8, 7.79, 19.96], [-0.77, 13.72, 21.86], [0.13, 9.94, 22.02], [2.72, 8.03, 23.38], [2.76, 11.47, 23.57], [0.06, 10.19, 25.47], [0.11, 13.63, 25.67], [2.7, 11.73, 27.02], [3.59, 7.94, 27.19], [0.04, 13.88, 29.08], [0.91, 10.12, 29.25], [3.5, 8.18, 30.66], [8.37, 11.8, 2.05], [5.77, 13.74, 3.46], [5.74, 10.27, 3.62], [8.44, 11.57, 5.53], [8.39, 8.14, 5.69], [5.8, 10.04, 7.04], [4.89, 13.83, 7.24], [8.44, 7.89, 9.14], [7.53, 11.68, 9.36], [4.95, 13.57, 10.69], [4.89, 10.15, 10.85], [7.58, 11.4, 12.87], [7.58, 7.98, 12.91], [4.92, 9.93, 14.31], [4.02, 13.65, 14.55], [7.48, 7.8, 16.25], [7.15, 11.32, 16.26], [4.5, 10.06, 18.15], [4.62, 13.46, 18.4], [7.19, 11.56, 19.76], [8.09, 7.78, 19.97], [4.53, 13.72, 21.86], [5.42, 9.94, 22.02], [8.01, 8.03, 23.38], [8.05, 11.47, 23.57], [5.35, 10.19, 25.46], [5.4, 13.63, 25.67], [8.0, 11.73, 27.02], [8.89, 7.94, 27.19], [5.33, 13.88, 29.08], [6.2, 10.12, 29.25], [8.8, 8.18, 30.66], [-0.29, 2.84, 2.07], [1.18, 1.03, 3.23], [3.86, 0.57, 3.65], [0.07, 4.77, 3.79], [2.73, 4.76, 3.84], [2.55, 2.62, 5.26], [-0.1, 2.58, 5.28], [1.4, 6.87, 5.45], [4.04, 6.36, 5.93], [0.41, 4.6, 6.74], [3.06, 4.04, 7.3], [0.07, 1.13, 7.41], [2.71, 1.09, 7.46], [1.71, 6.17, 8.84], [4.35, 6.12, 8.9], [1.35, 3.22, 9.03], [3.98, 2.66, 9.58], [0.41, 0.9, 10.36], [3.08, 0.3, 10.92], [4.47, 4.68, 11.04], [1.83, 4.64, 11.06], [1.7, 2.42, 12.44], [4.35, 2.46, 12.5], [0.44, 7.0, 12.55], [3.13, 6.2, 13.15], [4.75, 4.43, 14.14], [2.46, 3.52, 14.57], [1.88, 0.86, 14.61], [4.51, 1.01, 14.61], [3.22, 6.02, 15.94], [0.56, 6.4, 16.35], [0.94, 2.82, 16.38], [3.71, 2.39, 16.82], [4.17, 4.58, 18.07], [1.53, 4.53, 18.13], [2.68, 0.28, 18.23], [5.28, 0.77, 18.55], [3.72, 2.57, 19.61], [1.04, 3.05, 20.05], [4.0, 6.04, 20.18], [1.34, 6.07, 20.22], [2.36, 0.97, 21.63], [5.01, 1.03, 21.68], [2.67, 3.95, 21.83], [0.03, 4.49, 22.34], [3.64, 6.24, 23.13], [0.99, 6.81, 23.67], [4.82, 2.47, 23.8], [2.18, 2.52, 23.85], [2.33, 4.68, 25.24], [-0.32, 4.73, 25.29], [3.52, 0.4, 25.41], [0.87, 0.96, 25.96], [4.49, 2.72, 26.77], [1.85, 3.24, 27.25], [-0.5, 6.18, 27.42], [2.15, 6.22, 27.45], [3.17, 1.13, 28.86], [0.51, 1.14, 28.91], [3.45, 4.18, 29.05], [0.77, 4.64, 29.48], [-0.7, 6.45, 30.62], [-1.13, 10.07, 2.06], [0.34, 8.26, 3.23], [3.02, 7.81, 3.65], [-0.77, 12.0, 3.79], [1.89, 11.99, 3.84], [1.7, 9.86, 5.25], [-0.95, 9.81, 5.28], [0.56, 14.1, 5.45], [3.2, 13.58, 5.93], [-0.43, 11.83, 6.74], [2.22, 11.27, 7.3], [-0.78, 8.37, 7.39], [1.87, 8.33, 7.46], [0.86, 13.4, 8.86], [3.51, 13.34, 8.9], [0.5, 10.48, 9.02], [3.16, 9.9, 9.58], [-0.42, 8.17, 10.27], [2.23, 7.57, 10.87], [3.66, 11.91, 11.05], [1.0, 11.86, 11.07], [0.84, 9.76, 12.49], [3.51, 9.74, 12.54], [-0.31, 13.92, 12.67], [2.41, 13.43, 13.11], [3.6, 11.52, 14.49], [1.13, 11.31, 14.45], [1.06, 8.15, 14.6], [3.67, 8.22, 14.62], [2.39, 13.34, 16.02], [-0.34, 13.67, 16.35], [0.16, 9.97, 16.33], [2.87, 9.66, 16.73], [3.34, 11.82, 18.06], [0.71, 11.75, 18.05], [1.81, 7.54, 18.22], [4.43, 8.0, 18.51], [2.88, 9.79, 19.57], [0.2, 10.29, 20.02], [3.16, 13.26, 20.19], [0.49, 13.27, 20.23], [1.52, 8.21, 21.62], [4.16, 8.25, 21.67], [1.84, 11.17, 21.8], [-0.81, 11.71, 22.34], [2.8, 13.47, 23.13], [0.15, 14.03, 23.67], [3.98, 9.7, 23.8], [1.33, 9.75, 23.84], [1.49, 11.91, 25.24], [-1.16, 11.96, 25.3], [2.68, 7.63, 25.4], [0.03, 8.19, 25.96], [3.65, 9.95, 26.77], [1.01, 10.47, 27.25], [-1.34, 13.41, 27.42], [1.31, 13.45, 27.45], [2.33, 8.36, 28.86], [-0.33, 8.38, 28.91], [2.61, 11.41, 29.05], [-0.07, 11.87, 29.48], [-1.55, 13.68, 30.62], [4.17, 10.07, 2.07], [5.63, 8.26, 3.23], [8.31, 7.8, 3.65], [4.52, 12.0, 3.79], [7.19, 11.98, 3.84], [7.0, 9.85, 5.26], [4.35, 9.81, 5.28], [5.86, 14.1, 5.45], [8.49, 13.59, 5.92], [4.87, 11.82, 6.74], [7.52, 11.27, 7.31], [4.52, 8.37, 7.41], [7.17, 8.32, 7.46], [6.16, 13.38, 8.87], [8.8, 13.35, 8.89], [5.81, 10.44, 9.04], [8.46, 9.88, 9.57], [4.85, 8.14, 10.38], [7.49, 7.59, 10.9], [8.93, 11.93, 11.03], [6.3, 11.82, 11.1], [6.14, 9.72, 12.56], [8.81, 9.68, 12.46], [5.01, 13.87, 12.69], [7.74, 13.39, 13.18], [8.37, 10.81, 14.73], [6.12, 11.6, 14.39], [6.34, 8.16, 14.58], [9.0, 8.18, 14.62], [7.76, 13.3, 15.96], [5.0, 13.64, 16.38], [5.5, 9.93, 16.32], [8.08, 9.6, 16.97], [8.61, 11.83, 18.08], [5.98, 11.73, 18.07], [7.11, 7.48, 18.25], [9.74, 8.0, 18.58], [8.17, 9.79, 19.67], [5.48, 10.27, 20.02], [8.45, 13.27, 20.19], [5.79, 13.29, 20.22], [6.81, 8.2, 21.63], [9.46, 8.24, 21.69], [7.11, 11.19, 21.81], [4.48, 11.71, 22.34], [8.09, 13.48, 23.13], [5.44, 14.03, 23.67], [9.27, 9.7, 23.8], [6.63, 9.75, 23.84], [6.78, 11.91, 25.24], [4.14, 11.96, 25.29], [7.97, 7.63, 25.41], [5.32, 8.19, 25.96], [8.94, 9.95, 26.77], [6.3, 10.47, 27.25], [3.95, 13.41, 27.42], [6.6, 13.45, 27.45], [7.63, 8.36, 28.86], [4.96, 8.38, 28.91], [7.9, 11.41, 29.05], [5.22, 11.87, 29.48], [3.75, 13.68, 30.62], [0.46, 4.71, 13.7]]}, "run_times": ["search for forms and paths on the learned potential PET-MAD (325 atoms): 15,454 s on 16 vCPUs (AMD EPYC).", "r²SCAN relaxations of forms, paths and saddles in the DFT code, 70 runs (325 atoms): 179 to 3,279 s each on 32 vCPUs (AMD EPYC, AMD EPYC 9755, Intel Xeon, Intel Xeon 6975P-C, Intel Xeon Platinum 8488C).", "search for forms and paths on the learned potential PET-MAD, 11 runs (241 to 325 atoms): 3 to 6,383 s each on 8 vCPUs (AMD EPYC, Intel Xeon).", "r²SCAN single point, with a search for lower electronic states, in the DFT code, 14 runs (240 to 325 atoms): 27 to 51 s each on one H100.", "HSE06 stresses of the perfect crystal, for its lattice, in the DFT code (12 atoms): 42 s on 16 vCPUs (AMD EPYC).", "HSE06 single point, with a search for lower electronic states, in the DFT code, 5 runs (241 to 325 atoms): 82 to 157 s each on one H100.", "r²SCAN electronic permittivity of the perfect crystal (12 atoms): 29 s on 16 vCPUs (AMD EPYC).", "DD-PBE0 stresses of the perfect crystal, for its lattice, in the DFT code (12 atoms): 34 s on 16 vCPUs (AMD EPYC).", "DD-PBE0 single point, with a search for lower electronic states, in the DFT code, 5 runs (241 to 325 atoms): 95 to 191 s each on one H100.", "PBEsol stresses of the perfect crystal, for its lattice, in the DFT code (12 atoms): 10 s on 16 vCPUs (AMD EPYC).", "PBEsol single point, with a search for lower electronic states, in the DFT code, 5 runs (241 to 325 atoms): 19 to 28 s each on one H100.", "r²SCAN single point, with a search for lower electronic states, in the DFT code (324 atoms): 47 s on one H200.", "HSE06 single point, with a search for lower electronic states, in the DFT code, 2 runs (240 to 324 atoms): 86 to 142 s each on one H200.", "DD-PBE0 single point, with a search for lower electronic states, in the DFT code, 2 runs (240 to 324 atoms): 99 to 173 s each on one H200.", "PBEsol single point, with a search for lower electronic states, in the DFT code, 2 runs (240 to 324 atoms): 21 to 27 s each on one H200.", "r²SCAN band edges of the perfect crystal (12 atoms): 5 s on 16 vCPUs (AMD EPYC).", "HSE06 band edges of the perfect crystal (12 atoms): 14 s on 16 vCPUs (AMD EPYC).", "DD-PBE0 band edges of the perfect crystal (12 atoms): 16 s on 16 vCPUs (AMD EPYC).", "PBEsol band edges of the perfect crystal (12 atoms): 4 s on 16 vCPUs (AMD EPYC).", "r²SCAN relaxations of forms, paths and saddles in the DFT code, 34 runs (241 atoms): 100 to 4,130 s each on 16 vCPUs (AMD EPYC, Intel Xeon)."]}